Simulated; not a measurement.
{"title": "Diffusion of Ge through TiB₂, as an interstitial", "series": ["Ge in conducting borides, oxides and phosphides, between the sites", "Guests in TiB₂, between the sites"], "method": "Plane-wave PAW DFT in our DFT code, in a neutral periodic cell of the ideal crystal, of fixed size, at 0 K, with no zero-point energy or spin–orbit coupling. The learned potentials PET-MAD-S 1.6 and PET-OMat-S 1.0 proposed starting structures, and give none of the values. r²SCAN relaxed them with quicker settings: a 2×2×2 k-mesh, a smearing of 0.2 eV, coarser grids, larger cores for a host's late metals, and plane waves that fade out around 390 eV. r²SCAN's energies are single points at those structures, on a 6×6×5 mesh (interpolated from a coarser one) with that cutoff at 390 eV and a search for lower electronic and magnetic states, and are extrapolated from a smearing of 0.1 eV to none. PBEsol, RPBE and optB86b-vdW gave single points on the coarse mesh, with spin only where r²SCAN has moments and with those structures stretched to each one's own lattice, and take r²SCAN's correction for the mesh.", "search": "As the barrier was high, each potential led a search of its own. In the one that is kept, the potential found 19 forms and tried 96 paths between them. Over both, r²SCAN made 60 relaxations, screened the saddles that could matter by single points, and made 26 climbing-image elastic bands, from bent starts. No saddle's vibrations were calculated. The search lets the guest push out a host atom that stays near, but adds no other defect to the ideal crystal. This is diffusion through the perfect lattice, while in a real film grain boundaries are often much faster.", "definitions": "The migration barrier is the highest saddle of the lowest path found on which the guest can travel without end, over the defect's lowest form. The highest saddle over the guest's own element is the solution energy plus the barrier. The guest comes from diamond-cubic Ge. A relaxation volume is by how much the defect would swell the crystal at a fixed shape (which the bulk modulus also assumes), and directions are on the conventional cell's three axes.", "known_errors": "Interstitials' barriers in compounds haven't been checked against measurements. In tests, a final mesh 1.6 times as dense moved 9 barriers by 0.01 eV on average (0.4% of their size, and 0.03 eV at most), and 21 vacancies' formation energies by 0.03 eV on average (1.4% of their size, and 0.13 eV at most). Cells of twice the size moved 14 barriers by 0.09 eV on average (3.0% of their size, and 0.39 eV at most), and 12 vacancies' formation energies by 0.07 eV on average (2.3% of their size, and 0.29 eV at most). VASP in our DFT code's place moved 7 barriers by 0.01 eV on average (0.3% of their size, and 0.02 eV at most), and 4 vacancies' formation energies by 0.01 eV on average (0.3% of their size, and 0.02 eV at most). The search can miss a lower path or form. Of 53 routes that a test searched again, twice as hard and with other potentials, 4 ended with a saddle or a resting form over 0.1 eV lower, and 2 with one that much higher, by up to 23% of the barrier. ", "host": {"name": "TiB₂", "structure": "AlB₂ type", "space_group": "P6/mmm (191)", "r²SCAN lattice constants, Å": [3.025, 3.025, 3.222], "r²SCAN bulk modulus, GPa": 263, "supercell": "192 sites, at least 12.1 Å from their images", "formation energy, eV per atom": {"r²SCAN": -1.12, "PBEsol": -1.13, "RPBE": -1.04, "optB86b-vdW": -1.1}, "r²SCAN mean Bader charges, e": {"Ti": 1.54, "B": -0.77}, "r²SCAN chemical potentials, in eV from the pure elements'": {"Ti-rich": {"Ti": 0.0, "B": -1.68}, "B-rich": {"Ti": -3.36, "B": 0.0}}}, "values": {"migration barrier, eV": {"r²SCAN": 3.68, "PBEsol": 3.65, "RPBE": 3.47, "optB86b-vdW": 3.51}, "solution energy, eV": {"r²SCAN": 9.87, "PBEsol": 9.45, "RPBE": 9.53, "optB86b-vdW": 9.5}, "highest saddle over the guest's own element, eV": {"r²SCAN": 13.55, "PBEsol": 13.1, "RPBE": 13.0, "optB86b-vdW": 13.01}, "directions": "That barrier is for travel within the (0 0 1) plane or any equivalent.", "migration barrier in all three dimensions (an upper bound), eV": {"r²SCAN": 3.93, "PBEsol": 3.85, "RPBE": 3.71, "optB86b-vdW": 3.75}, "with the guest never resting on a host atom's site": {"lowest such form over the lowest of all, eV": {"r²SCAN": 2.9, "PBEsol": 2.91, "RPBE": 2.75, "optB86b-vdW": 2.78}, "migration barrier from that form, eV": {"r²SCAN": 0.78, "PBEsol": 0.74, "RPBE": 0.72, "optB86b-vdW": 0.73}}, "agreement": "r²SCAN, PBEsol, RPBE and optB86b-vdW put the migration barrier from 3.47 to 3.68 eV, a spread of 6% of r²SCAN's value."}, "rates": {"about": "Each is log₁₀ of a rate in s⁻¹, as ν exp(−E/kT) with that functional's energy. ν is 4.6 THz, the frequency in a sine-shaped well of the limiting hop's r²SCAN height, length and mass. That leaves out the entropy and the number of equivalent hops, which can add two or more decades, and an error of 0.1 eV is 0.75 decades at 400 °C.", "one interstitial's passages over the highest saddle": {"100 °C": {"r²SCAN": -37.1, "PBEsol": -36.7, "RPBE": -34.2, "optB86b-vdW": -34.8}, "400 °C": {"r²SCAN": -14.9, "PBEsol": -14.7, "RPBE": -13.3, "optB86b-vdW": -13.6}, "800 °C": {"r²SCAN": -4.6, "PBEsol": -4.5, "RPBE": -3.6, "optB86b-vdW": -3.8}}}, "the lowest form, in r²SCAN": {"form": "The guest is on a site of B, 0.02 Å from its centre. An atom of B (2.8 Å from the guest) lies off the sites, 1.78 Å from an atom of B.", "guest's nearest atoms' distances, Å": {"B": [1.94, 1.95, 1.98], "Ti": [2.45, 2.46, 2.46, 2.47, 2.48, 2.49]}, "guest's Bader charge, e": -0.74, "guest's Bader volume, Å³": 13.5, "guest's moment, μB": 0.0, "relaxation volume, Å³": 20.5, "atoms around the guest (x y z from it, Å)": "B 0.00 1.94 0.01; B 1.70 -0.95 -0.03; B -1.73 -0.95 0.07; Ti 0.00 -1.81 -1.66; Ti 1.57 0.93 -1.66; Ti -1.58 0.92 -1.65; Ti -1.59 0.89 1.67; Ti 1.58 0.92 1.67; Ti 0.38 -1.80 1.68; B -1.51 -1.78 1.63; B -1.54 -2.64 0.03; B 3.07 0.03 -0.01; B -1.55 2.65 0.01; B 1.53 2.67 0.01; B 1.57 -2.66 -0.04; B -3.13 0.03 -0.02; B -0.01 0.01 -3.22; B 0.03 0.02 3.26; B 0.03 -3.49 -0.02"}, "the highest saddle, in r²SCAN": {"on a hop in which": "the guest moves 1.51 Å", "guest's nearest atoms' distances, Å": {"B": [1.96, 1.97, 2.3, 2.3, 2.33, 2.33], "Ti": [2.08, 2.22, 2.22]}, "guest's Bader charge, e": -0.14, "guest's Bader volume, Å³": 11.3, "guest's moment, μB": 0.0, "relaxation volume, Å³": 22.6, "atoms around the guest (x y z from it, Å)": "B 0.33 -0.19 1.93; B 0.32 -0.18 -1.94; Ti -1.80 1.04 -0.03; Ti 0.38 -2.19 -0.02; Ti 2.08 0.76 -0.02; B -1.25 -1.02 1.64; B 0.26 1.60 1.64; B -1.26 -1.02 -1.68; B 0.25 1.60 -1.68; B 1.84 -1.06 1.68; B 1.84 -1.06 -1.71; B -2.79 -0.13 1.64; B -1.28 2.49 1.64; B -2.80 -0.13 -1.68; B -1.28 2.49 -1.68; Ti -2.76 -1.88 -0.02; Ti 0.25 3.33 -0.02; B -1.24 -2.77 1.60; B 1.78 2.46 1.60; B -1.24 -2.77 -1.64; B 1.78 2.46 -1.64"}, "path": {"about": "Energies here are r²SCAN's with the quicker settings, over form A, which is the lowest with the final ones. These hops can be repeated without end, and each round advances the guest by 1.51 Å along [0 1 0] on average.", "forms": {"A": {"energy, eV": 0.0, "form": "The guest is on a site of B, 0.02 Å from its centre. An atom of B (2.8 Å from the guest) lies off the sites, 1.78 Å from an atom of B."}, "B": {"energy, eV": 2.91, "form": "The guest lies off the sites, 1.51 Å from the nearest."}}, "hops": [{"from": "B", "to": "B", "in which": "the guest moves 1.51 Å", "top, eV": 3.62}]}, "run_times": ["r²SCAN relaxation of the perfect supercell, in our DFT code (192 atoms): 76 s on 16 vCPUs (AMD EPYC).", "r²SCAN single points at the full cutoff, on the fine mesh with a search for lower electronic states, and on the coarse mesh, in our DFT code (192 atoms): 831 s on 16 vCPUs (Intel Xeon).", "single points in PBEsol, RPBE, optB86b-vdW, in our DFT code (192 atoms): 170 s on 8 vCPUs (AMD EPYC).", "relaxations of a reference crystal or molecule in each functional, in our DFT code, 8 runs (2 to 36 atoms): 6 to 49 s each on 8 vCPUs (AMD EPYC).", "a search for forms and paths with the learned potential PET-OMat-S 1.0, which only proposes structures (193 atoms): 3,226 s on 8 vCPUs (AMD EPYC).", "a stretch of the search for the lowest path, which is many r²SCAN relaxations and elastic bands, in our DFT code, 2 runs (193 atoms): 508 to 510 s each on one H100.", "a search for forms and paths with the learned potential PET-MAD-S 1.6, which only proposes structures (193 atoms): 6,246 s on 8 vCPUs (AMD EPYC).", "r²SCAN single points at the full cutoff, on the fine mesh with a search for lower electronic states, and on the coarse mesh, in our DFT code, 4 runs (193 atoms): 29 to 40 s each on one H100.", "single points in PBEsol, RPBE, optB86b-vdW, in our DFT code (193 atoms): 22 s on one H100."]}